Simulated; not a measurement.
{"property": "structure and energy of a dislocation's core", "host": "InAs", "host_structure": "zinc-blende", "dislocation": "Lomer edge dislocation", "burgers_vector": "1/2⟨110⟩, 4.32 Å long", "line": "⟨110⟩", "glide_plane": "{001}", "form": "5/7 ring (rings as seen along the line)", "series": "The Lomer edge dislocation by host and by form, and the dislocations of InAs.", "cell": "A periodic cell of 280 atoms, 8.6 Å long along the line, has two straight dislocations of opposite sign. Each lies 21 Å from the nearest other, and the cell was strained to cancel its mean stress, except along the line. The two cores are chemically unlike, and can carry opposite charges, which shifts each one's electrostatic potential.", "method": "Plane-wave PAW DFT, at 0 K, with no vibrations or spin–orbit coupling. Every run has a cutoff of 330 eV (the middle of its fade, and below the program's default for many elements), with the DFT code's larger frozen core for As, and Gaussian smearing of 0.01 eV. r²SCAN relaxed the structures, at its own lattice. The values in HSE06 and LAK are single points on those, scaled for LAK to its own volume. Each supercell's energy follows the DFT code's search for lower electronic states, magnetic ones included. Forces are under 0.005 eV/Å on a 1×1×2 k-mesh that is shifted by a quarter step. The final energies and bands are on Γ-centred meshes, of 1×1×6 in r²SCAN and LAK, and 1×1×4 in HSE06.", "search": "Classical potentials, fitted to other crystals of this sort or to this one, relaxed 2848 starts from elasticity, some after heating. DFT relaxed 3 of their low or well-known forms. The learned potential PET-MAD then relaxed 320 random leaps from the lowest, and DFT relaxed 1 of its other forms. Only neutral, stoichiometric cells of this period were tried.", "definition": "Energies are for each Å of one dislocation, as the mean of the two. The excess is over the same atoms in the perfect crystal, and depends on this cell. The core's energy is that less the array's anisotropic elastic energy, such that a lone dipole of width d along x has 2 E_core + 2 K ln(d/b). So it depends on the choice of b as the core's radius. The excess volume is the cell's over the crystal's for the same atoms, at the crystal's length along the line. Forms are compared by the core's energy, with r²SCAN's elastic energies in every method.", "known_errors": "This kind of calculation missed its check against measurements. Only 4 of 11 HSE06 level depths were within a factor of 1.5 (median error 61%), and those of partials in CdTe, ZnSe and GaN, which charge each other in these cells, were 680–850% too deep. r²SCAN matched 9 of 11 imaged forms, no better than guessing, missing AlN's edge and GaN's mixed core. Two spacings in CdTe were 1% and 11% too wide. Energies and bond lengths are unchecked. For the lowest forms of 12 partials and Lomer dislocations, a cell with 1.8 times the atoms changed the core's energy by 0.005 eV/Å (2%) on average, and the array's HSE06 gap by 0.05 eV (5%). Split and metallic cores can change several times as much. In 19 random cases, twice as many leaps from another seed found a lower form twice, by up to 0.015 eV/Å (4%), and once missed the first search's, by 0.07 eV/Å (12%). In 58 tests of r²SCAN, PBEsol and RPBE on small cells, these settings gave forces within 0.5% of those at 600 eV with the default cores.", "doubts": ["Some of these results are doubtful; see the notes after them."], "excess_energy_eV_per_ang": {"r²SCAN": 0.839, "HSE06": 0.857, "LAK": 0.874}, "in_r²SCAN": {"core_energy_eV_per_ang": 0.21, "elastic_energy_eV_per_ang": 0.629, "prefactor_K_eV_per_ang": 0.404, "excess_volume_ang3_per_ang": 2.5, "crystal": {"lattice_ang": {"a": 6.11}, "stiffness_GPa": {"C11": 83, "C12": 45, "C44": 38}}}, "forms": {"energy_over_r²SCAN's_lowest_form_eV_per_ang": {"5/7 ring (rings as seen along the line)": {"r²SCAN": 0.0, "HSE06": 0.0, "LAK": 0.0}}, "caution": "Some of these results are doubtful; see the notes after them.", "notes_on_the_results": {"caution": ["The forms' two cores ended from 21 to 27 Å apart along x. The elastic term makes up for that only roughly: one 60° core of Si differed by 0.06 eV/Å (18%) between 17 and 21 Å."]}}, "Kohn_Sham_levels": {"about": "In eV above the perfect crystal's valence edge, as the potential at the atoms farthest from the cores places it, and at the mesh's k-points. They include the shifts from the array's strain. Where has_gap is false, bands overlap or are partly filled. bands has up to four filled and four empty ones that reach into the gap (in a magnetic cell each is one spin's), each as its lowest and highest level, its filling, and at its end nearest mid-gap its shares within 2.3 bonds of the As core and the In core (where an even spread gives 0.12).", "r²SCAN": {"crystal's_gap": 0.08, "highest_filled_level": 0.22, "lowest_empty_level": 0.26, "has_gap": true}, "HSE06": {"crystal's_gap": 0.36, "highest_filled_level": 0.23, "lowest_empty_level": 0.31, "has_gap": true, "bands": [[-0.08, 0.1, 1.0, 0.01, 0.36], [0.09, 0.18, 1.0, 0.05, 0.33], [0.09, 0.23, 1.0, 0.01, 0.57]]}, "LAK": {"crystal's_gap": 0.26, "highest_filled_level": 0.29, "lowest_empty_level": 0.29, "has_gap": false}}, "structure_in_r²SCAN": {"about": "z is along the line, and y normal to {001}. The atoms nearest to a core are given as element, x, y and z in Å from its middle, and Löwdin charge in e (less the cell's mean). Atoms count as bonded within 1.2 times the crystal's bond, and like ones that share no unlike neighbour within 1.22 times their covalent radii's sum and 1.4 bonds (1.5 if both lack a neighbour). A core is named after the element of most of its oddly bonded atoms.", "cell_ang": [[21.38, -21.71, -2.17], [21.39, 21.71, 2.15], [0.0, 0.0, 8.64]], "As core": {"period_ang": 4.32, "in_8.64_ang_of_line": {"rings_of_3_4_5_or_7_atoms": {"5": 4, "7": 4}, "atoms_without_their_four_usual_neighbours": {"As bonded to 1 As and 3 In": 4}}, "shortest_and_longest_bonds_ang": {"In–As": [2.56, 2.81], "As–As": [2.48, 2.48]}, "least_and_greatest_bond_angle_deg": [93, 127], "least_and_greatest_Voronoi_volume_percent_over_the_crystal's": [-9.5, 15.2], "atoms": ["As -1.24 0.81 4.33 -0.13", "As 1.24 0.81 0.01 -0.13", "As -1.24 0.81 0.01 -0.13", "As 1.24 0.81 4.33 -0.13", "In -1.85 2.25 6.49 0.25", "In 1.85 2.25 6.49 0.25", "In 1.85 2.25 2.17 0.25", "In -1.85 2.25 2.17 0.25", "In -2.85 -1.31 0.01 0.27", "In 2.85 -1.31 0.00 0.27", "In 2.85 -1.31 4.32 0.27", "In -2.85 -1.31 4.33 0.27", "As -2.42 -2.83 2.17 -0.27", "As -2.42 -2.83 6.49 -0.27", "As 2.42 -2.83 2.16 -0.27", "As 2.42 -2.83 6.48 -0.27", "As 0.00 4.01 6.49 -0.29", "As 0.00 4.01 2.17 -0.29", "In 0.00 -4.26 2.17 0.28", "In 0.00 -4.26 6.49 0.28"]}, "In core": {"period_ang": 4.32, "in_8.64_ang_of_line": {"rings_of_3_4_5_or_7_atoms": {"5": 4, "7": 4}, "atoms_without_their_four_usual_neighbours": {"In bonded to 3 As and 1 In": 4}}, "shortest_and_longest_bonds_ang": {"In–As": [2.56, 2.88], "In–In": [2.76, 2.76]}, "least_and_greatest_bond_angle_deg": [98, 133], "least_and_greatest_Voronoi_volume_percent_over_the_crystal's": [-9.3, 21.4], "atoms": ["In -1.38 -1.77 4.31 0.12", "In -1.38 -1.77 8.63 0.12", "In 1.38 -1.77 8.63 0.12", "In 1.38 -1.77 4.31 0.12", "As 0.00 2.82 2.15 -0.26", "As 0.00 2.82 6.47 -0.26", "In -2.59 1.58 6.48 0.28", "In -2.59 1.58 2.16 0.28", "In 2.60 1.58 6.47 0.28", "In 2.60 1.58 2.15 0.28", "As -3.16 0.13 4.32 -0.26", "As -3.16 0.13 8.64 -0.26", "As 3.17 0.13 8.63 -0.26", "As 3.17 0.13 4.31 -0.26", "As -2.02 -3.15 6.47 -0.28", "As -2.02 -3.15 2.15 -0.28", "As 2.02 -3.15 2.15 -0.28", "As 2.02 -3.15 6.47 -0.28", "In 0.00 4.47 8.63 0.26", "In 0.00 4.47 4.31 0.26", "In 0.00 -4.75 6.47 0.26", "In 0.00 -4.75 2.15 0.26"]}}, "notes_on_the_results": {"doubts": ["In r²SCAN this cell has little or no gap, so its energy and structure may depend on the few k-points along the line, and a hybrid's gap or moments there can be false.", "The DFT code warned of gap_may_close in HSE06.", "So whatever happens over about 5 Å from a core may owe more to the cell than to a lone dislocation."]}, "run_times": ["r²SCAN relaxations of a clean dipole's atoms and cell, in the DFT code, 3 runs (280 atoms): 51 to 91 s each on one H200.", "r²SCAN single point of a clean dipole, with a search for lower electronic states, in the DFT code (280 atoms): 32 s on one H200.", "HSE06 single point of a clean dipole, with a search for lower electronic states, in the DFT code (280 atoms): 50 s on one H200.", "LAK single point of a clean dipole, with a search for lower electronic states, in the DFT code (280 atoms): 53 s on one H200.", "a search for other forms of the cores, with the learned potential PET-MAD, 2 runs (280 atoms): 369 to 598 s each on 16 vCPUs (AMD EPYC, Intel Xeon).", "r²SCAN single point of the perfect supercell, with a search for lower electronic states, in the DFT code (280 atoms): 30 s on one H200.", "HSE06 single point of the perfect supercell, with a search for lower electronic states, in the DFT code (280 atoms): 39 s on one H200.", "LAK single point of the perfect supercell, with a search for lower electronic states, in the DFT code (280 atoms): 28 s on one H200.", "r²SCAN relaxations of a clean dipole's atoms and cell, in the DFT code (280 atoms): 75 s on one H100."]}